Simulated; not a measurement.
{"series": "Adsorption of CF3COOH on bare oxides", "what_changes": "the oxide", "about": "These values are gathered from the members' own records, and the series may have further members that aren't given here. A pair of members is compared in the methods that have both. The methods disagree on it if two put it in opposite orders, each by more than any stated margin, and it's otherwise too close to tell if one is within that margin. Signs are counted likewise. A percentage is null where the mean size is within the margin. Agreement between methods doesn't show that they're right.", "quantities": [{"quantity": "adsorption energy, in eV", "methods_and_checks": ["Plane-wave PAW DFT, with one adsorbate in a periodic slab's cell. A learned potential proposed the poses, r²SCAN+rVV10 relaxed the best, and the other functionals took its lowest structure, which they relaxed again on metals and left as it was elsewhere, so another form may be lower in them. Each value is for the lowest structure found in which the adsorbate stays whole, counted from the clean slab and the free adsorbate, and is negative for binding. A member that reacted in every start, or in effect in its lowest structure, is missing. Reactions weren't searched for and no barrier was calculated, so a member with no remark on a lower product may be only metastable too. Members can also differ in their cell, as each one's coverage shows, and unlike surfaces in their slab's thickness and in how fully they're ended."], "members": [{"member": "bare α-Al₂O₃(0001)", "note": "0.7 per nm²; O bonded to the surface's Al at 1.77 Å, hydrogen-bonded, with 1 Al–O bond of the slab opened; the search also met a lower product of a reaction, at -2.65 eV in r²SCAN+rVV10; its class is unchecked against measurements", "r²SCAN+rVV10": -1.46, "rev-vdW-DF2": -1.14, "RPBE-D3": -0.81, "HSE06-D3": -1.28, "ωB97M-V": -1.34}, {"member": "bare anatase TiO₂(101)", "note": "0.9 per nm²; O bonded to the surface's Ti at 2.14 Å, hydrogen-bonded; its class is unchecked against measurements", "r²SCAN+rVV10": -1.33, "rev-vdW-DF2": -1.11, "RPBE-D3": -0.91, "HSE06-D3": -1.25, "ωB97M-V": -1.26}, {"member": "bare Cu₂O(111)", "note": "0.8 per nm²; O bonded to the surface's Cu at 1.91 Å; counted from another form of the clean slab, 0.11 eV below its first in r²SCAN+rVV10; the search also met a lower product of a reaction, at -1.68 eV in r²SCAN+rVV10; its class is unchecked against measurements", "r²SCAN+rVV10": -0.91, "rev-vdW-DF2": -0.69, "RPBE-D3": -0.56, "HSE06-D3": -0.81, "ωB97M-V": -0.96}, {"member": "bare monoclinic ZrO₂(-111)", "note": "0.8 per nm²; O bonded to the surface's Zr at 2.07 Å, hydrogen-bonded, with 1 Zr–O bond of the slab opened; the search also met a lower product of a reaction, at -2.93 eV in r²SCAN+rVV10; its class is unchecked against measurements", "r²SCAN+rVV10": -2.18, "rev-vdW-DF2": -1.81, "RPBE-D3": -1.39, "HSE06-D3": -2.28, "ωB97M-V": -2.26}, {"member": "bare α-MoO₃(010)", "note": "0.8 per nm²; hydrogen-bonded; its class is unchecked against measurements", "r²SCAN+rVV10": -0.52, "rev-vdW-DF2": -0.37, "RPBE-D3": -0.3, "HSE06-D3": -0.4, "ωB97M-V": -0.49}, {"member": "bare monoclinic HfO₂(-111)", "note": "0.8 per nm²; O bonded to the surface's Hf at 2.05 Å, hydrogen-bonded, with 1 Hf–O bond of the slab opened; the search also met a lower product of a reaction, at -3.11 eV in r²SCAN+rVV10; its class is unchecked against measurements", "r²SCAN+rVV10": -2.32, "rev-vdW-DF2": -1.88, "RPBE-D3": -1.43, "HSE06-D3": -2.3, "ωB97M-V": -2.29}, {"member": "bare monoclinic WO₃(001)", "note": "0.9 per nm²; O bonded to the surface's W at 2.25 Å, hydrogen-bonded; its class is unchecked against measurements", "r²SCAN+rVV10": -1.3, "rev-vdW-DF2": -1.05, "RPBE-D3": -0.67, "HSE06-D3": -1.02, "ωB97M-V": -1.21}], "agreement": {"margin": 0.05, "all methods": {"on_each_member's_sign": {"agree": 7, "disagree": 0}, "on_each_pair's_order": {"agree": 18, "disagree": 1, "too_close_to_tell": 2}}, "rev-vdW-DF2 against r²SCAN+rVV10": {"on_each_member's_sign": {"agree": 7, "disagree": 0}, "on_each_pair's_order": {"agree": 19, "disagree": 0, "too_close_to_tell": 2}, "mean_difference": 0.281, "mean_absolute_difference_as_percent_of_the_mean_size": 19.7, "mean_absolute_difference_in_changes_between_members_as_percent_of_their_mean_size": 15.7}, "RPBE-D3 against r²SCAN+rVV10": {"on_each_member's_sign": {"agree": 7, "disagree": 0}, "on_each_pair's_order": {"agree": 18, "disagree": 1, "too_close_to_tell": 2}, "mean_difference": 0.564, "mean_absolute_difference_as_percent_of_the_mean_size": 39.4, "mean_absolute_difference_in_changes_between_members_as_percent_of_their_mean_size": 38.5}, "HSE06-D3 against r²SCAN+rVV10": {"on_each_member's_sign": {"agree": 7, "disagree": 0}, "on_each_pair's_order": {"agree": 18, "disagree": 0, "too_close_to_tell": 3}, "mean_difference": 0.0971, "mean_absolute_difference_as_percent_of_the_mean_size": 8.8, "mean_absolute_difference_in_changes_between_members_as_percent_of_their_mean_size": 18.5}, "ωB97M-V against r²SCAN+rVV10": {"on_each_member's_sign": {"agree": 7, "disagree": 0}, "on_each_pair's_order": {"agree": 19, "disagree": 0, "too_close_to_tell": 2}, "mean_difference": 0.03, "mean_absolute_difference_as_percent_of_the_mean_size": 4.7, "mean_absolute_difference_in_changes_between_members_as_percent_of_their_mean_size": 11.4}}}]}